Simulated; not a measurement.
{"series": "Adsorption of Hacac on bixbyite Y₂O₃(111)", "what_changes": "how the surface is ended", "about": "These values are gathered from the members' own records, and the series may have further members that aren't given here. A pair of members is compared in the methods that have both. The methods disagree on it if two put it in opposite orders, each by more than any stated margin, and it's otherwise too close to tell if one is within that margin. Signs are counted likewise. A percentage is null where the mean size is within the margin. Agreement between methods doesn't show that they're right.", "quantities": [{"quantity": "adsorption energy, in eV", "methods_and_checks": ["Plane-wave PAW DFT, with one adsorbate in a periodic slab's cell. A learned potential proposed the poses, r²SCAN+rVV10 relaxed the best, and the other functionals took its lowest structure, which they relaxed again on metals and left as it was elsewhere, so another form may be lower in them. Each value is for the lowest structure found in which the adsorbate stays whole, counted from the clean slab and the free adsorbate, and is negative for binding. A member that reacted in every start, or in effect in its lowest structure, is missing. Reactions weren't searched for and no barrier was calculated, so a member with no remark on a lower product may be only metastable too. Members can also differ in their cell, as each one's coverage shows, and unlike surfaces in their slab's thickness and in how fully they're ended."], "members": [{"member": "bare bixbyite Y₂O₃(111)", "note": "0.5 per nm²; O bonded to the surface's Y at 2.31 Å; the search also met a lower product of a reaction, at -3.44 eV in r²SCAN+rVV10", "r²SCAN+rVV10": -2.37, "rev-vdW-DF2": -1.99, "RPBE-D3": -1.58, "HSE06-D3": -2.54, "ωB97M-V": -2.64}, {"member": "fluorinated bixbyite Y₂O₃(111), with 3.1 bridging F per nm²", "note": "0.5 per nm²; O bonded to the surface's Y at 2.36 Å; the search also met a lower product of a reaction, at -2.65 eV in r²SCAN+rVV10; its class is unchecked against measurements", "r²SCAN+rVV10": -1.63, "rev-vdW-DF2": -1.27, "RPBE-D3": -0.84, "HSE06-D3": -1.71, "ωB97M-V": -1.78}, {"member": "fluorinated bixbyite Y₂O₃(111), with 9.3 F per nm²", "note": "0.5 per nm²; O bonded to the surface's Y at 2.28 Å; the search also met a lower product of a reaction, at -1.69 eV in r²SCAN+rVV10; its class is unchecked against measurements", "r²SCAN+rVV10": -1.31, "rev-vdW-DF2": -0.91, "RPBE-D3": -0.42, "HSE06-D3": -1.37, "ωB97M-V": -1.52}, {"member": "hydroxylated bixbyite Y₂O₃(111), with 3.1 bridging OH per nm²", "note": "0.5 per nm²; O bonded to the surface's Y at 2.39 Å; the search also met a lower product of a reaction, at -2.50 eV in r²SCAN+rVV10; its class is unchecked against measurements", "r²SCAN+rVV10": -1.61, "rev-vdW-DF2": -1.26, "RPBE-D3": -0.88, "HSE06-D3": -1.72, "ωB97M-V": -1.76}], "agreement": {"margin": 0.05, "all methods": {"on_each_member's_sign": {"agree": 4, "disagree": 0}, "on_each_pair's_order": {"agree": 5, "disagree": 0, "too_close_to_tell": 1}}, "rev-vdW-DF2 against r²SCAN+rVV10": {"on_each_member's_sign": {"agree": 4, "disagree": 0}, "on_each_pair's_order": {"agree": 5, "disagree": 0, "too_close_to_tell": 1}, "mean_difference": 0.373, "mean_absolute_difference_as_percent_of_the_mean_size": 21.5, "mean_absolute_difference_in_changes_between_members_as_percent_of_their_mean_size": 5.3}, "RPBE-D3 against r²SCAN+rVV10": {"on_each_member's_sign": {"agree": 4, "disagree": 0}, "on_each_pair's_order": {"agree": 5, "disagree": 0, "too_close_to_tell": 1}, "mean_difference": 0.8, "mean_absolute_difference_as_percent_of_the_mean_size": 46.2, "mean_absolute_difference_in_changes_between_members_as_percent_of_their_mean_size": 15.0}, "HSE06-D3 against r²SCAN+rVV10": {"on_each_member's_sign": {"agree": 4, "disagree": 0}, "on_each_pair's_order": {"agree": 5, "disagree": 0, "too_close_to_tell": 1}, "mean_difference": -0.105, "mean_absolute_difference_as_percent_of_the_mean_size": 6.1, "mean_absolute_difference_in_changes_between_members_as_percent_of_their_mean_size": 11.2}, "ωB97M-V against r²SCAN+rVV10": {"on_each_member's_sign": {"agree": 4, "disagree": 0}, "on_each_pair's_order": {"agree": 5, "disagree": 0, "too_close_to_tell": 1}, "mean_difference": -0.195, "mean_absolute_difference_as_percent_of_the_mean_size": 11.3, "mean_absolute_difference_in_changes_between_members_as_percent_of_their_mean_size": 13.1}}}]}